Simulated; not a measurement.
{"formula": "Bi8Ti4O21", "space_group": "C2", "property": "band gap", "method": {"name": "HSE06, without phonons or spin–orbit coupling, but for the values that name the coupling", "program": "dft", "known_error": "In our tests on 25 oxides of early transition metals to which it gave 2 to 4 eV, HSE06 missed the measured gap, mostly an edge of absorption, by 0.4 eV on average, and was usually too wide."}, "notes": ["The change that spin–orbit coupling makes to the gap is from HSE06 made self-consistent with it.", "Coordinates of k are in the reciprocal axes of the conventional cell."], "structure": {"cell": {"a": 59.196, "b": 5.489, "c": 5.446, "beta": 95.14}, "sites": [["Bi", "4c", 0.0369, 0, 0.0368], ["Bi", "4c", 0.0369, 0.5001, 0.535], ["Bi", "4c", 0.118, 0.4759, 0.5875], ["Bi", "4c", 0.1181, 0.9787, 0.1379], ["Bi", "4c", 0.1612, 0.4806, 0.13], ["Bi", "4c", 0.1613, 0.9791, 0.6786], ["Bi", "4c", 0.2117, 0.5643, 0.7088], ["Bi", "4c", 0.2481, 0.5048, 0.2457], ["Ti", "2a", 0, 0.545, 0], ["Ti", "2b", 0, 0.045, 0.5], ["Ti", "4c", 0.0711, 0.0503, 0.5717], ["Ti", "4c", 0.0711, 0.5501, 0.0669], ["Ti", "4c", 0.2095, 0.0574, 0.2053], ["O", "4c", 0.0051, 0.3325, 0.2596], ["O", "4c", 0.0051, 0.8326, 0.2504], ["O", "4c", 0.0326, 0.097, 0.6012], ["O", "4c", 0.0326, 0.5971, 0.9623], ["O", "4c", 0.0612, 0.3011, 0.2877], ["O", "4c", 0.0613, 0.8011, 0.3315], ["O", "4c", 0.0688, 0.3609, 0.7741], ["O", "4c", 0.0689, 0.8607, 0.8599], ["O", "4c", 0.1004, 0.0623, 0.5383], ["O", "4c", 0.1004, 0.558, 0.1579], ["O", "4c", 0.1395, 0.2545, 0.372], ["O", "4c", 0.1397, 0.2564, 0.8747], ["O", "4c", 0.1396, 0.7561, 0.3965], ["O", "4c", 0.1399, 0.7578, 0.8989], ["O", "4c", 0.1778, 0.5605, 0.7375], ["O", "4c", 0.1805, 0.0643, 0.1012], ["O", "4c", 0.2105, 0.8982, 0.5121], ["O", "4c", 0.2126, 0.3785, 0.3767], ["O", "4c", 0.2216, 0.7943, 0.0211], ["O", "4c", 0.223, 0.28, 0.9474], ["O", "4c", 0.2477, 0.599, 0.662]], "relaxed_in": "r²SCAN", "starting_structure": "a guess, made by putting other elements into another crystal's structure, and relaxing or resizing it with learned potentials"}, "values": {"band_gap_eV": 2.77, "gap_type": "direct", "valence_top_at": "zone-boundary point k = (0.5, 0.5, −0.5)", "conduction_bottom_at": "zone-boundary point k = (0.5, 0.5, −0.5)", "least_direct_gap_eV": 2.77, "band_gap_with_spin_orbit_eV": 2.71, "least_direct_gap_with_spin_orbit_eV": 2.71}, "ground_state": {"method": "r²SCAN", "program": "dft", "energy_above_hull_meV_per_atom": 5, "band_gap_eV": 1.95, "band_gap_with_spin_orbit_eV": 1.9, "magnetic_order": "none"}, "run_times": {"this_property": ["HSE06 single point with band energies, 2 runs (66 atoms, 9 k-points): 86 s (bands at 3 k-points) and 2.5 min (bands at 9 k-points) on 32 vCPUs (AMD EPYC).", "HSE06+SOC single point with band energies (66 atoms, 9 k-points, bands at 3 k-points): 15 min on 32 vCPUs (AMD EPYC).", "Together these used 10 vCPU-hours."]}}